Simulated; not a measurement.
{"film": "amorphous Ga–Zn oxide (Ga:Zn = 1:5)", "defect": "one H in an oxygen vacancy", "series": "Single H atoms in oxygen vacancies in amorphous Ga–Zn oxide (Ga:Zn = 1:5), from site to site", "method": "Plane-wave PAW DFT in our DFT code, at the one k-point (¼, ¼, ¼) and at the film's own fixed lattice. r²SCAN found the structures, with the middle of a smooth cutoff at 330 eV in the searches and then at 540 eV. HSE06, DD-PBE0 and HISS are single points at those structures, at 510 eV. DD-PBE0 has 1/ε∞ = 0.288 of exact exchange, by the film's calculated ε∞, and HISS is a double range-separated hybrid. An even number of electrons was relaxed without spin, and then tested for a lower magnetic state in r²SCAN, but in the hybrids only at saddles with a narrow gap. \"HSE06, relaxed\" is no single point, but has each structure converged again in HSE06. At each charge DFT relaxed starting structures about the site, and for a full shell that stayed there a learned potential proposed more. The lowest form at the site was taken, which needn't be the lowest in the cell. Where hops were searched, it then settled, step by step, into any lower minimum that it reaches with its electrons kept, either over less than 0.2 eV or, if that minimum is no hop away, by a way no higher than its lowest hop. Values are for the settled form unless they say otherwise. Only forms with the H on metal were searched, and a hydroxyl beside trapped electrons may lie lower. Further electrons count as the defect's if a metal within 4.2 Å of the H has a good share of them, so their trap may be a new bond beside it. Some starts at −1 moved metals or an O by 1 to 3 Å to make room for one, and how fast such a form arises is unknown. The learned potential followed up only the first round of those starts, and only where that gave a new or lower form. A hop moves an O or H by over 1.5 Å to another site, or changes what an H is bonded to. It keeps any trapped electrons at every minimum and saddle on its way, and in r²SCAN has a barrier back of at least 0.15 eV. Its barrier is r²SCAN's highest saddle over the start, with no zero-point energy or correction for images. Where it has several, those within 0.1 eV of that one were tested too, and some lower ones, as where its prefactor is large. Its rate adds the waiting time over any of them that lengthens the wait by a quarter or more in some method. An untested one may still be the slowest. A rate is along that one way, and counts no time in any minimum but the start. A hop's end may fall further. A single hop may be undone, so these aren't the activation energies of diffusion. Climbing-image nudged elastic bands (NEBs) ran towards the likeliest neighbouring minima. A saddle was sought at each hump, and any that converged was relaxed down both sides, until saddles, or NEBs with no hump, joined the two ends, or a few rounds had run. The lowest hops found are given, with each sort of end in turn. Rates are from harmonic transition-state theory with quantum modes and no thermal expansion, times Skodje and Truhlar's tunnelling factor for a parabolic barrier. A prefactor is one saddle's rate divided by exp(−barrier/kT), so it includes the zero-point energy, which the barrier leaves out. Every method's rate has r²SCAN's prefactor, in which any other mode within 15 cm⁻¹ of zero counts as 15. The modes are the whole cell's, at the lower cutoff. Structures and charges are r²SCAN's. In, Ga and Zn count as bonded to O within 2.65, 2.35 and 2.5 Å, and to H within 2.45, 2.2 and 2.25. A bond to O is broken or made if it passes that by 0.15 Å on both sides. Coordinates are in Å from the O, the vacant site, the H or the middle of two H.", "film's_making": "The film is modelled by 7 cubic, periodic and stoichiometric cells of 150 atoms, with no surface and no hydrogen of their own. A learned potential cooled each from a melt, at 30 K/ps from 1,900 to 700 K, at no pressure. Most compositions were cooled more slowly, but those like this one then tend to crystallise. 1 more of this film's cells was dropped for beginning to crystallise. r²SCAN relaxed the cells to zero pressure, though a cube keeps a shear stress of about 1 GPa, and aged them: it put a vacancy (neutral, and +2) or a proton at each O, or a hydride beside each metal atom, relaxed, undid that and relaxed again, and kept any form that was over 0.04 eV lower with no O–O or metal–metal bond. A wider search can still find lower ones. A sputtered or ALD film isn't made so, and its structure may differ.", "known_errors": "At 34 sites r²SCAN's search was repeated with twice the effort and another seed. Of their 50 lowest barriers, 37 stayed within 0.05 eV. The rest moved by a median of 24%, and three several-fold, mostly as the defect began in another form. At the full cutoff and with opposite finite differences, 12 hops' r²SCAN prefactors moved by 0.08 of a decade (root mean square; 20%), but the harmonic approximation itself wasn't tested. Converged again in cells eight times as large, in r²SCAN at the lower cutoff, 61 barriers moved by 0.10 eV (root mean square; 12% of their mean), and most where the defect rearranges the film widely. Nine more had saddles whose filled level lay over r²SCAN's conduction edge or within 0.3 eV of it, and at least four of those ionised. Even with their electrons kept at the defect, the nine fell by 25% on average (17% in HSE06 at those structures), and two by over 75%. At the same structures, 31 r²SCAN barriers differed in VASP by 0.05 eV (root mean square; 6%). Against the RPA at the same structures, 36 barriers of defects with H were on average 12% lower in r²SCAN, and 7 to 8% in HSE06 and DD-PBE0, while HISS's scattered by 12%. For 24 of bare vacancies, the root mean square difference was 5% in HSE06 and DD-PBE0, 10% in r²SCAN and 14% in HISS.", "lab_check": "We found no measured barrier or rate that is known to be this defect's, so these values are unchecked. Models of films' anneals and transistors' drift that were built on like calculations have missed their tests against measurements.", "cell": {"atoms": "Ga12 Zn60 O78", "side_Å": 12.43, "film's_density_g/cm³": 5.27}, "site": "cell 1, site 76 (Zn4), an O that was chosen at random, apart from its cell's others", "charges": [{"charge": "+1", "start": {"vacant_O_site_in_the_perfect_film": {"its_metals_(and_how_many_O_each_has)": "Zn at 1.89 Å (3 O), Zn at 1.94 Å (4 O), Zn at 1.96 Å (4 O), Zn at 2.19 Å (5 O)", "Bader_charge_e": -1.26, "electron's_potential_energy_over_the_mean_at_O_eV": -0.08}, "hydrogen_is": "H on metal", "hydrogen": [{"nearest_O_Å": 2.775, "its_metals": "Zn at 1.62 Å (3 O), Zn at 1.65 Å (3 O)", "Bader_charge_e": -0.38}]}, "search": "49 relaxations at neighbouring places, 40 NEBs and 46 saddles", "hops": [{"hop": "from H on metal to a hydroxyl", "saddles_on_the_way": 3, "H_moves_Å": [2.11], "film's_change": {"furthest_move": "Zn by 1.83 Å", "move_over_0.5_Å": "8 Zn and 5 O", "bonds_broken": "10 Zn–O", "bonds_made": "8 Zn–O"}, "saddle": {"its_unstable_mode_moves_most": "H", "hydrogen": [{"nearest_O_Å": 1.555, "its_metals": "Zn at 1.81 Å (2 O), Zn at 2.14 Å (3 O)", "Bader_charge_e": 0.05}], "atoms_within_3.5_Å_of_the_moving_H_xyz": "H 0.00 0.00 0.00; O 1.47 -0.32 0.38; Zn -1.38 -0.33 -1.13; Zn -1.76 -0.14 1.20; Zn 1.03 -2.12 1.13; O -0.54 -1.46 2.14; Zn 2.89 0.06 -0.85; O -0.75 -1.37 -2.60; Zn 2.30 0.63 1.93; O 0.78 1.73 2.46; Zn -1.12 2.60 -1.50; Zn 1.02 -1.97 -2.33; Zn -0.11 0.09 3.31; Ga -0.75 2.63 1.96; O 1.27 -3.07 -0.68; O -1.95 1.33 2.48; O -1.24 3.18 0.33", "imaginary_wavenumber_cm⁻¹": 1162}, "end": {"hydrogen_is": "a hydroxyl", "hydrogen": [{"nearest_O_Å": 0.971, "next_O_Å": 2.58, "between_those_O_Å": 2.97, "nearest_O's_metals": "Zn at 1.95 Å (4 O), Zn at 2.08 Å (4 O), Zn at 2.10 Å (4 O)", "Bader_charge_e": 0.57}], "trapped_electrons": {"of_the_highest_filled_level": "Zn with 2 O has 18% (and gains 0.70 e), Zn with 3 O has 11% (and gains 0.30 e), Zn with 3 O has 8% (and gains 0.17 e)", "closest_of_those_metals": "Zn–Zn at 2.38 Å, against 2.95 in the perfect film"}}, "end_over_the_start_eV": {"r²SCAN": -0.13, "HSE06": -0.11, "DD-PBE0": -0.03, "HISS": 0.27, "HSE06, relaxed": -0.11}, "barrier_eV": {"r²SCAN": 1.33, "HSE06": 1.51, "DD-PBE0": 1.62, "HISS": 2.01, "HSE06, relaxed": 1.51}, "barrier's_range_across_methods": {"eV": 0.68, "percent_of_their_mean": 43}, "zero-point_change_eV": -0.19, "rates": {"100 °C": {"prefactor_THz": 11000.0, "log10_of_the_rate_per_second": {"r²SCAN": -1.9, "HSE06": -4.3, "DD-PBE0": -5.9, "HISS": -11.0, "HSE06, relaxed": -4.3}, "range_in_decades": 9.2, "H's_rate_over_D's": 4.1}, "250 °C": {"prefactor_THz": 2200.0, "log10_of_the_rate_per_second": {"r²SCAN": 2.6, "HSE06": 0.8, "DD-PBE0": -0.3, "HISS": -4.0, "HSE06, relaxed": 0.8}, "range_in_decades": 6.6, "H's_rate_over_D's": 2.4}, "400 °C": {"prefactor_THz": 1100.0, "log10_of_the_rate_per_second": {"r²SCAN": 5.1, "HSE06": 3.8, "DD-PBE0": 2.9, "HISS": 0.0, "HSE06, relaxed": 3.8}, "range_in_decades": 5.1, "H's_rate_over_D's": 1.9}}, "notes": ["Its prefactor is unusually large, as the modes are much softer at the saddle. The harmonic rate may be too high, or another of its saddles may limit it."]}, {"hop": "from H on metal to a hydroxyl", "saddles_on_the_way": 2, "H_moves_Å": [3.52], "film's_change": {"furthest_move": "Zn by 1.95 Å", "move_over_0.5_Å": "5 Zn and 5 O", "bonds_broken": "8 Zn–O", "bonds_made": "7 Zn–O"}, "saddle": {"its_unstable_mode_moves_most": "H", "hydrogen": [{"nearest_O_Å": 1.362, "next_O_Å": 2.62, "between_those_O_Å": 2.9, "nearest_O's_metals": "Ga at 1.83 Å (4 O), Zn at 2.08 Å (4 O), Zn at 2.12 Å (4 O)", "its_metals": "Zn at 1.94 Å (2 O), Zn at 2.06 Å (3 O)", "Bader_charge_e": 0.12}], "atoms_within_3.5_Å_of_the_moving_H_xyz": "H 0.00 0.00 0.00; O 0.20 1.32 0.27; Zn -0.37 -1.52 -1.15; Zn -0.47 -1.58 1.23; Zn 0.33 1.37 -1.80; Ga 0.70 1.05 2.01; O -1.55 0.74 -1.97; Zn -2.58 0.56 -0.32; O -0.51 -0.19 2.62; O 2.24 0.14 2.44; O 2.16 1.57 -2.12; Zn 0.60 3.40 0.14", "imaginary_wavenumber_cm⁻¹": 1305}, "end": {"hydrogen_is": "a hydroxyl", "hydrogen": [{"nearest_O_Å": 1.017, "next_O_Å": 1.57, "between_those_O_Å": 2.58, "nearest_O's_metals": "Ga at 1.86 Å (4 O), Zn at 1.99 Å (4 O), Zn at 2.09 Å (3 O)", "Bader_charge_e": 0.64}], "trapped_electrons": {"of_the_highest_filled_level": "Zn with 2 O has 21% (and gains 0.70 e), Zn with 3 O has 11% (and gains 0.19 e), Zn with 3 O has 11% (and gains 0.24 e)", "closest_of_those_metals": "Zn–Zn at 2.42 Å, against 2.95 in the perfect film"}}, "end_over_the_start_eV": {"r²SCAN": 0.27, "HSE06": 0.27, "DD-PBE0": 0.36, "HISS": 0.69, "HSE06, relaxed": 0.27}, "barrier_eV": {"r²SCAN": 1.38, "HSE06": 1.47, "DD-PBE0": 1.56, "HISS": 1.91, "HSE06, relaxed": 1.47}, "barrier's_range_across_methods": {"eV": 0.52, "percent_of_their_mean": 34}, "zero-point_change_eV": -0.18, "rates": {"100 °C": {"prefactor_THz": 4800.0, "log10_of_the_rate_per_second": {"r²SCAN": -3.0, "HSE06": -4.1, "DD-PBE0": -5.4, "HISS": -10.1, "HSE06, relaxed": -4.2}, "range_in_decades": 7.1, "H's_rate_over_D's": 5.3}, "250 °C": {"prefactor_THz": 760.0, "log10_of_the_rate_per_second": {"r²SCAN": 1.6, "HSE06": 0.7, "DD-PBE0": -0.1, "HISS": -3.5, "HSE06, relaxed": 0.7}, "range_in_decades": 5.0, "H's_rate_over_D's": 2.6}, "400 °C": {"prefactor_THz": 370.0, "log10_of_the_rate_per_second": {"r²SCAN": 4.2, "HSE06": 3.6, "DD-PBE0": 2.9, "HISS": 0.3, "HSE06, relaxed": 3.6}, "range_in_decades": 3.9, "H's_rate_over_D's": 2.0}}}, {"hop": "H moves among the metals", "saddles_on_the_way": 2, "H_moves_Å": [3.9], "film's_change": {"furthest_move": "Zn by 1.86 Å", "move_over_0.5_Å": "6 Zn and 4 O", "bonds_broken": "7 Zn–O", "bonds_made": "5 Zn–O"}, "saddle": {"its_unstable_mode_moves_most": "H", "hydrogen": [{"nearest_O_Å": 2.493, "its_metals": "Zn at 1.61 Å (3 O), Zn at 2.05 Å (3 O)", "Bader_charge_e": -0.38}], "atoms_within_3.5_Å_of_the_moving_H_xyz": "H 0.00 0.00 0.00; Zn -0.85 -0.88 1.05; Zn 0.88 -1.62 -0.88; Zn 0.24 1.71 1.47; O -1.79 1.02 1.41; O 1.97 -0.26 -1.59; O 0.77 -2.33 0.94; O 2.06 1.93 0.94; Zn 0.95 0.88 -2.85; O -1.80 -1.35 -2.37; O -1.78 -2.43 1.73", "imaginary_wavenumber_cm⁻¹": 219}, "end": {"hydrogen_is": "H on metal", "hydrogen": [{"nearest_O_Å": 2.41, "its_metals": "Zn at 1.65 Å (3 O), Zn at 1.72 Å (3 O)", "Bader_charge_e": -0.39}]}, "end_over_the_start_eV": {"r²SCAN": 1.19, "HSE06": 1.24, "DD-PBE0": 1.28, "HISS": 1.44, "HSE06, relaxed": 1.24}, "barrier_eV": {"r²SCAN": 1.39, "HSE06": 1.46, "DD-PBE0": 1.52, "HISS": 1.76, "HSE06, relaxed": 1.46}, "barrier's_range_across_methods": {"eV": 0.37, "percent_of_their_mean": 25}, "zero-point_change_eV": -0.12, "rates": {"100 °C": {"prefactor_THz": 600.0, "log10_of_the_rate_per_second": {"r²SCAN": -3.9, "HSE06": -4.9, "DD-PBE0": -5.7, "HISS": -9.0, "HSE06, relaxed": -5.0}, "range_in_decades": 5.1, "H's_rate_over_D's": 1.6}, "250 °C": {"prefactor_THz": 330.0, "log10_of_the_rate_per_second": {"r²SCAN": 1.2, "HSE06": 0.5, "DD-PBE0": -0.1, "HISS": -2.4, "HSE06, relaxed": 0.4}, "range_in_decades": 3.6, "H's_rate_over_D's": 1.4}, "400 °C": {"prefactor_THz": 250.0, "log10_of_the_rate_per_second": {"r²SCAN": 4.0, "HSE06": 3.5, "DD-PBE0": 3.0, "HISS": 1.2, "HSE06, relaxed": 3.4}, "range_in_decades": 2.8, "H's_rate_over_D's": 1.3}}}], "notes": ["The search ended while the defect was still finding lower forms, so few of this one's hops were tried."]}], "note_on_the_runs": "A run of rough relaxations has up to four, with the time of all and the steps of the longest.", "run_times": ["rough r²SCAN relaxations of a search, in our DFT code, 18 runs (150 atoms): 378 to 3,784 s each on 4 vCPUs (AMD EPYC, AMD EPYC 9755, Intel Xeon).", "rough r²SCAN bands, with their saddles and descents, in our DFT code, 20 runs (150 atoms): 463 to 4,225 s each on 4 vCPUs (AMD EPYC, Intel Xeon).", "rough r²SCAN bands, with their saddles and descents, in our DFT code, 20 runs (150 atoms): 353 to 1,243 s each on 8 vCPUs (AMD EPYC, AMD EPYC 9755, Intel Xeon).", "r²SCAN saddle search and single point, in our DFT code, 3 runs (150 atoms): 341 to 707 s each on 8 vCPUs (Intel Xeon).", "single points in HSE06, DD-PBE0, HISS, with the search for lower states, in our DFT code, 6 runs (150 atoms): 38 to 44 s each on one H100.", "HSE06 saddle search and single point, in our DFT code, 3 runs (150 atoms): 22 to 29 s each on one H100.", "r²SCAN relaxation and single point, in our DFT code, 3 runs (150 atoms): 171 to 342 s each on 8 vCPUs (AMD EPYC, Intel Xeon).", "HSE06 relaxation and single point, in our DFT code, 3 runs (150 atoms): 27 to 41 s each on one H100.", "the whole cell's rough r²SCAN force constants, by finite differences, in our DFT code, 4 runs (150 atoms): 141 to 199 s each on one H100."]}